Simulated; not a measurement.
{"material": "I4/mmm NbPd₃(001) on P2₁/c ZnAs₂(100)", "family": "metals on semiconductors and insulators", "design": {"substrate": "ZnAs2", "film": "NbPd3", "fit": 1}, "method": "One abrupt interface between two stoichiometric slabs in vacuum, at 0 K, with the film strained to the substrate. Indices are on the axes of each space group's standard setting. Each crystal was relaxed beforehand in r²SCAN+rVV10 in VASP. The learned potential PET-MAD ranked its faces and endings, and with D3 chose the arrangement, and but for magnetic metals and some other magnets set the film's thinning and inner displacements and each slab's far face, which DFT holds as they are. r²SCAN+rVV10 in our DFT code (PAW, 480 eV, dipole correction) relaxed up to 6 Å on each side of the interface, and the same atoms of each slab alone, for up to three pairs of endings. The values are those of the pair with the highest work of separation less the cost of its two cuts, which is the potential's less what the bare slabs gain in DFT. Band edges are those of the unstrained bulk crystals in HSE06, plus any spin–orbit shift from r²SCAN in VASP, lined up by the atoms' potentials in each slab's middle, and followed to the interface along any field there.", "check_against_measurements": {"summary": "The barriers were compared with published measurements on 249 pairs, whatever face was measured and with a pair's two barriers related by its measured gap, and were 0.45 eV off for electrons and 0.53 for holes (root mean square), with the largest misses on wide gaps. Their differences between two substrates under one metal beat predicting none, though for electrons only narrowly without the gaps of over 5 eV, but those between two metals on one substrate didn't: they were 0.44 eV off against 0.38, though 70% of those measured at 0.2 eV or more had the right sign. The works were compared with those of 62 pairs, mostly from liquid drops on ceramics or glass and then raised by 28% (the median by which the solid metals' calculated surface energies exceed their liquids' measured surface tensions), and were 0.76 J/m² too high on average, most of all on nitrides, SiC and diamond, and their differences were worse than predicting none (1.04 against 0.54 J/m²). The dipole is unchecked. Where two metals' barriers were calculated to differ by 0.65 eV or more, the measured difference was typically a third of that, so a ranking of metals is the calculation's, and may not hold in real contacts. The 25 electron barriers that were calculated at 0.6 eV or less, with 1.5 eV or more for holes, were 0.5 eV too low on average. About a fifth of the library was added after this comparison: most of its magnets, ordered alloys and semimetals, every crystal of over 24 atoms, and those with Pr, Nd or a noble gas. Eleven electron barriers with those metals, seven of them Cr's, were then 0.77 eV off, or 0.43 without Cr on BN, which was 2.2 eV too low. Three more were stopped unfinished.", "properties": {"electron barrier": {"bar": "missed, with an error in a change of substrate of 0.63 eV, against a bar of 0.40 and 1.31 for predicting no change", "least_change_taken_as_resolved": "0.65 eV"}, "hole barrier": {"bar": "missed, with an error in a change of substrate of 0.80 eV, against a bar of 0.40 and 1.71 for predicting no change", "least_change_taken_as_resolved": "0.8 eV"}}, "failed": {"a barrier's change between two metals on one substrate": "an error of 0.44 eV, against a bar of 0.40 and 0.38 for predicting no change", "work of separation": "an error in a change of 1.04 J/m², against a bar of 0.45 and 0.54 for predicting no change"}}, "known_limit": "Against measurements of liquid metals on crystals with a gap, this method's works of separation did worse than predicting no change. They are those of ideal, clean faces, and can be many times the measured ones, above all on diamond, SiC and nitrides.", "warnings": ["Nothing tests how far the two crystals would react in time, or whether this interface could be grown. Other faces, endings or oxygen contents can give very different values."], "caution": "Some of these results are doubtful; see the notes after them.", "substrate": {"formula": "ZnAs2", "space_group": "P2_1/c", "lattice_lengths_A": [9.262, 7.651, 7.978], "face": "(100)", "cells_in_the_ending": 1, "outer_planes_before_relaxing": "Zn₂As₂, As₄ at 1.3 Å, Zn₂As₂ at 2.8 Å", "on_the_relaxed_bare_face": "each element's outermost atom lies at a depth of 0.0 Å for As and 0.5 Å for Zn", "hse06_gap_eV": 0.88, "r2scan_rvv10_gap_without_spin_orbit_coupling_eV": 0.49, "spin_orbit_coupling_included": true, "bare_ionisation_energy_eV": 4.61, "bare_electron_affinity_eV": 3.73}, "film": {"formula": "NbPd3", "space_group": "I4/mmm", "lattice_lengths_A": [3.896, 3.896, 7.995], "face": "(001)", "cells_in_the_ending": 1, "outer_planes_before_relaxing": "NbPd, Pd₂ at 2.0 Å", "on_the_relaxed_bare_face": "each element's outermost atom lies at a depth of 0.0 Å for Pd and 0.1 Å for Nb", "note": "The lattice lengths are the unstrained crystal's, and the bare levels the strained film's.", "bare_work_function_eV": 4.8}, "fit": "4 cells of NbPd₃(001) on 1 of ZnAs₂(100), with [010] along [010], in 61.0 Å² and 120 atoms; the film is strained by +2.4% and −1.8% in the plane and −0.1% along its normal", "values": {"electron_barrier_eV": 0.28, "hole_barrier_eV": 0.6, "work_of_separation_J_per_m2": 2.22, "shortest_distance_across_A": 2.45, "interface_dipole_eV": 0.8}, "standard_errors": {"electron_barrier_eV": 0.2, "hole_barrier_eV": 0.2, "interface_dipole_eV": 0.2}, "definitions": {"electron_barrier_eV": "The substrate's conduction edge less the Fermi level.", "hole_barrier_eV": "The Fermi level less the substrate's valence edge.", "work_of_separation_J_per_m2": "The energy to part the interface into two relaxed slabs, with the film still strained.", "shortest_distance_across_A": "The shortest distance between an atom of the substrate and one of the film.", "interface_dipole_eV": "How far joining raises the film's levels against the substrate's, from where a common vacuum level puts them.", "standard_errors": "Rough allowances for tied endings, a field in a slab, charge in r²SCAN's bands or a semimetal's gap on the k-mesh. They aren't statistical, and leave out the method's own error."}, "search": ["the learned potential PET-MAD, with D3's dispersion, relaxed 32 placings of 2 pairs of endings, and has a work of separation of 2.32 J/m² for this one", "ZnAs₂ ends, before relaxing and in one cell of its face, in Zn₂As₂, As₄ at 1.3 Å, Zn₂As₂ at 2.8 Å", "NbPd₃ ends, before relaxing and in one cell of its face, in NbPd, Pd₂ at 2.0 Å"], "other_endings": ["in the same DFT with NbPd₃ ending in Pd₂, NbPd at 2.0 Å, which ranks 0.20 J/m² behind: electron barrier 0.50 eV, hole barrier 0.38 eV, dipole +0.15 eV and work of separation 2.02 J/m², with a bare work function of 4.38 eV for NbPd₃ and Pd–As nearest across (its joined cell's furthest atom, of Zn, moved 0.72 Å)"], "bonding": "shortest distance across 2.45 Å (Pd–As, the film's atom first); contacts within 1.17 times their covalent radii and 0.7 Å of both atoms' shortest: Pd–As 6.6 per nm² at 2.45–2.50 Å, Pd–Zn 6.6 per nm² at 2.58–2.60 Å, Nb–As 9.8 per nm² at 2.65–3.29 Å, Nb–Zn 6.6 per nm² at 2.76–2.77 Å", "structure": {"cell_A": [[7.651, 0.0, 0.0], [0.0, 7.978, 0.0], [0.0, 0.0, 50.4]], "symbols": "Zn Zn As As As As As As Zn Zn As As As As Zn Zn As As As As As As Zn Zn Zn Zn As As As As As As Zn Zn As As As As Zn Zn As As As As As As Zn Zn Zn Zn As As As As As As Zn Zn As As As As Zn Zn As As As As As As Zn Zn Pd Pd Nb Pd Pd Pd Nb Pd Pd Pd Nb Pd Pd Pd Nb Pd Pd Pd Nb Pd Pd Pd Nb Pd Pd Pd Nb Pd Pd Pd Nb Pd Pd Pd Nb Pd Pd Pd Nb Pd Pd Pd Nb Pd Pd Pd Nb Pd", "substrate_atoms": 72, "positions_from_the_learned_potential_A": [[4.9, 4.98, 7.32], [6.58, 0.99, 7.31], [4.22, 0.97, 6.77], [7.25, 4.96, 6.77], [3.85, 2.94, 8.19], [7.62, 6.94, 8.19], [3.89, 7.01, 8.25], [7.59, 3.02, 8.24], [1.9, 6.97, 9.65], [1.92, 2.98, 9.66], [5.69, 3.0, 9.81], [5.79, 6.99, 9.81], [1.95, 4.98, 10.99], [1.87, 0.99, 10.99], [5.75, 1.01, 11.16], [5.72, 4.99, 11.16], [3.74, 1.01, 12.55], [0.09, 5.0, 12.55], [3.77, 4.97, 12.59], [0.06, 0.98, 12.59], [3.25, 6.99, 13.88], [0.57, 3.0, 13.88], [3.05, 2.98, 13.91], [0.77, 6.97, 13.91], [4.6, 6.98, 15.91], [6.88, 2.99, 15.91], [4.4, 2.98, 15.95], [7.08, 6.96, 15.95], [3.88, 4.99, 17.24], [7.59, 1.01, 17.24], [3.91, 0.97, 17.28], [7.57, 4.96, 17.28], [1.91, 0.99, 18.7], [1.92, 4.98, 18.7], [5.7, 4.98, 18.83], [5.77, 0.99, 18.83], [1.95, 6.98, 20.04], [1.88, 2.99, 20.04], [5.74, 2.99, 20.17], [5.73, 6.98, 20.17], [3.74, 3.01, 21.59], [0.09, 7.0, 21.59], [3.77, 6.97, 21.63], [0.06, 2.98, 21.63], [3.25, 1.01, 22.92], [0.57, 5.0, 22.92], [3.05, 4.98, 22.95], [0.77, 0.99, 22.95], [4.6, 1.0, 24.96], [6.88, 4.99, 24.96], [4.4, 4.97, 24.99], [7.08, 0.98, 24.99], [3.88, 6.99, 26.28], [7.59, 3.0, 26.28], [3.91, 2.97, 26.32], [7.57, 6.96, 26.32], [1.91, 2.98, 27.74], [1.92, 6.98, 27.74], [5.7, 6.99, 27.86], [5.78, 3.0, 27.86], [1.94, 0.99, 29.16], [1.89, 4.98, 29.15], [5.76, 5.0, 29.13], [5.72, 1.01, 29.13], [3.84, 4.98, 30.59], [7.65, 0.99, 30.6], [3.85, 0.97, 30.64], [7.63, 4.96, 30.63], [3.81, 2.98, 32.16], [0.01, 6.96, 32.17], [3.74, 6.95, 31.96], [0.09, 2.96, 31.96], [7.65, 2.96, 43.63], [1.91, 4.96, 43.63], [0.0, 4.96, 41.79], [1.91, 2.96, 41.77], [1.91, 4.96, 39.77], [0.0, 2.96, 39.76], [1.92, 2.96, 37.79], [7.65, 4.96, 37.77], [7.65, 2.96, 35.82], [1.91, 4.96, 35.76], [0.01, 4.87, 33.85], [1.93, 2.96, 33.7], [3.83, 2.96, 43.63], [5.74, 4.96, 43.63], [3.83, 4.96, 41.79], [5.74, 2.96, 41.77], [5.74, 4.96, 39.77], [3.83, 2.96, 39.76], [5.73, 2.96, 37.79], [3.83, 4.96, 37.77], [3.84, 2.96, 35.78], [5.74, 4.96, 35.73], [3.81, 5.05, 33.86], [5.76, 2.96, 33.63], [7.65, 6.95, 43.63], [1.91, 0.97, 43.63], [0.0, 0.97, 41.79], [1.91, 6.95, 41.77], [1.91, 0.97, 39.77], [0.0, 6.95, 39.76], [1.9, 6.95, 37.79], [7.65, 0.97, 37.77], [7.64, 6.95, 35.78], [1.91, 0.97, 35.76], [0.01, 1.06, 33.85], [1.9, 6.95, 33.7], [3.83, 6.95, 43.63], [5.74, 0.97, 43.63], [3.83, 0.97, 41.79], [5.74, 6.95, 41.77], [5.74, 0.97, 39.77], [3.83, 6.95, 39.76], [5.74, 6.95, 37.79], [3.83, 0.97, 37.77], [3.83, 6.95, 35.82], [5.74, 0.97, 35.73], [3.81, 0.89, 33.85], [5.71, 6.95, 33.64]], "relaxed_positions_A": [[4.9, 4.98, 7.32], [6.58, 0.99, 7.31], [4.22, 0.97, 6.77], [7.25, 4.96, 6.77], [3.85, 2.94, 8.19], [7.62, 6.94, 8.19], [3.89, 7.01, 8.25], [7.59, 3.02, 8.24], [1.9, 6.97, 9.65], [1.92, 2.98, 9.66], [5.69, 3.0, 9.81], [5.79, 6.99, 9.81], [1.95, 4.98, 10.99], [1.87, 0.99, 10.99], [5.75, 1.01, 11.16], [5.72, 4.99, 11.16], [3.74, 1.01, 12.55], [0.09, 5.0, 12.55], [3.77, 4.97, 12.59], [0.06, 0.98, 12.59], [3.25, 6.99, 13.88], [0.57, 3.0, 13.88], [3.05, 2.98, 13.91], [0.77, 6.97, 13.91], [4.6, 6.98, 15.91], [6.88, 2.99, 15.91], [4.4, 2.98, 15.95], [7.08, 6.96, 15.95], [3.88, 4.99, 17.24], [7.59, 1.01, 17.24], [3.91, 0.97, 17.28], [7.57, 4.96, 17.28], [1.91, 0.99, 18.7], [1.92, 4.98, 18.7], [5.7, 4.98, 18.83], [5.77, 0.99, 18.83], [1.95, 6.98, 20.04], [1.88, 2.99, 20.04], [5.74, 2.99, 20.17], [5.73, 6.98, 20.17], [3.74, 3.01, 21.59], [0.09, 7.0, 21.59], [3.77, 6.97, 21.63], [0.06, 2.98, 21.63], [3.25, 1.01, 22.92], [0.57, 5.0, 22.92], [3.05, 4.98, 22.95], [0.77, 0.99, 22.95], [4.6, 1.0, 24.96], [6.88, 4.99, 24.96], [4.4, 4.97, 24.99], [7.08, 0.98, 24.99], [3.88, 6.99, 26.28], [7.59, 3.0, 26.28], [3.91, 2.97, 26.32], [7.57, 6.96, 26.32], [1.91, 2.99, 27.77], [1.92, 6.98, 27.77], [5.7, 6.98, 27.85], [5.77, 3.0, 27.85], [1.95, 0.99, 29.16], [1.88, 4.98, 29.15], [5.74, 4.99, 29.15], [5.74, 1.0, 29.15], [3.81, 4.98, 30.6], [7.67, 1.0, 30.6], [3.85, 0.96, 30.65], [7.63, 4.95, 30.65], [3.86, 2.98, 32.23], [-0.04, 6.96, 32.24], [3.74, 6.94, 31.98], [0.08, 2.96, 31.98], [7.65, 2.96, 43.71], [1.91, 4.96, 43.71], [-0.0, 4.96, 41.87], [1.91, 2.96, 41.84], [1.91, 4.95, 39.85], [-0.0, 2.96, 39.83], [1.92, 2.96, 37.88], [7.65, 4.96, 37.85], [7.65, 2.96, 35.9], [1.91, 4.95, 35.84], [0.01, 4.9, 33.94], [1.91, 2.96, 33.8], [3.82, 2.96, 43.71], [5.74, 4.96, 43.71], [3.83, 4.96, 41.87], [5.73, 2.96, 41.84], [5.74, 4.95, 39.85], [3.82, 2.96, 39.83], [5.74, 2.96, 37.88], [3.83, 4.94, 37.85], [3.84, 2.96, 35.87], [5.74, 4.95, 35.82], [3.81, 5.0, 33.95], [5.81, 2.95, 33.72], [7.65, 6.95, 43.71], [1.91, 0.97, 43.71], [-0.0, 0.97, 41.87], [1.91, 6.95, 41.84], [1.91, 0.97, 39.85], [-0.0, 6.95, 39.83], [1.91, 6.95, 37.88], [7.65, 0.96, 37.85], [7.63, 6.95, 35.87], [1.91, 0.96, 35.84], [0.01, 1.01, 33.94], [1.91, 6.94, 33.8], [3.82, 6.95, 43.71], [5.74, 0.97, 43.71], [3.83, 0.97, 41.87], [5.73, 6.95, 41.84], [5.74, 0.97, 39.85], [3.82, 6.95, 39.83], [5.73, 6.95, 37.88], [3.83, 0.98, 37.85], [3.82, 6.95, 35.9], [5.73, 0.96, 35.82], [3.81, 0.92, 33.93], [5.66, 6.94, 33.72]], "largest_force_eV_per_A": 0.038}, "notes_on_the_results": {"warnings": ["The Fermi level has reached r²SCAN's own conduction band, whose carriers hold it back, so the barriers are less sure. The edges are read just behind the relaxed atoms."]}, "run_times": ["structure search with the learned potential PET-MAD and D3 (120 atoms): 290 s on 16 vCPUs (AMD EPYC).", "r²SCAN+rVV10 potentials and edges of a bulk crystal in our DFT code (24 atoms): 14 s on 16 vCPUs (AMD EPYC).", "HSE06 band edges of a bulk crystal in our DFT code (24 atoms): 10 s on 60 vCPUs (AMD EPYC).", "r²SCAN+rVV10 relaxation of a slab in our DFT code, 5 runs (48 to 120 atoms): 38 to 355 s each on 16 vCPUs (AMD EPYC).", "r²SCAN+rVV10 single point of a slab in our DFT code, 5 runs (48 to 120 atoms): 19 to 374 s each on 16 vCPUs (AMD EPYC, Intel Xeon)."]}